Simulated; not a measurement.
{"series": "Selective deposition: Hf(OtBu)₄ [tetrakis(tert-butoxo)hafnium] on a layer of BuPO₃H₂ [butylphosphonic acid] on each surface", "what_changes": "the surface", "about": "These values are gathered from the members' own records, and the series may have further members that aren't given here. A pair of members is compared in the methods that have both. The methods disagree on it if two put it in opposite orders, each by more than any stated margin, and it's otherwise too close to tell if one is within that margin. Signs are counted likewise. A percentage is null where the mean size is within the margin. Agreement between methods doesn't show that they're right.", "quantities": [{"quantity": "the whole precursor's adsorption energy on the full layer, in eV", "methods_and_checks": ["Plane-wave PAW DFT on slabs in the DFT code. Learned potentials proposed the structures, r²SCAN+rVV10 converged them, and any other method is a single point on those. Energies have no zero-point terms. Each member has the fastest of its searched reactions, by transition-state theory at 250 °C and 10 Pa, so the sort can change along the series. A product can fall back until its by-product leaves, or until a further step uses it up, which is assumed to take a second. An H atom that splits off an arriving molecule on a metal is assumed not to return. The layer is one packing in a small periodic cell, on an ideal slab, and a missing molecule repeats in every cell. A real layer has a range of gaps, and boundaries and dirt, and can spread aside to make room. A co-reactant can also change it, as by hydrolysing a silane's remaining ligands. So these numbers don't say whether a real film grows. No barrier in a layer has been checked against a measurement. Forty cases on layers were searched again, from another seed and with twice the effort. In r²SCAN+rVV10, 76 bound states moved by 0.06 eV on average (5% of the binding), and three were lower by 0.2 to 0.9 eV. 126 reactions' tops moved by 0.15 eV (13% of their mean distance from the gas's level): 12 were lower by 0.2 to 1.3 eV, and 14 higher by 0.2 to 1.0. So the fastest rate at 250 °C moved over a hundredfold on 17 of 75 faces. Both searches share their potentials and their rules for sites, and can miss the same path. These are calculated steps on ideal slabs, and no forecast of whether or where a film grows, even where the methods agree. A rule that we built on such steps called 22 of 50 published cases of selective deposition rightly (44%), where always saying “no selectivity” gets 25."], "members": [{"member": "amorphous HfO₂ with 6.7 OH per nm²", "r²SCAN+rVV10": -1.01, "rev-vdW-DF2": -0.88, "optB88-vdW": -1.4, "HSE06-D3(BJ)": -1.01, "ωB97M-V": -1.15}, {"member": "amorphous SiO₂ with 4.1 OH per nm²", "r²SCAN+rVV10": -1.07, "rev-vdW-DF2": -1.03, "optB88-vdW": -1.55, "HSE06-D3(BJ)": -1.1, "ωB97M-V": -1.18}]}, {"quantity": "the energy of the fastest reaction's top on the full layer, from the reactants, in eV", "methods_and_checks": ["Plane-wave PAW DFT on slabs in the DFT code. Learned potentials proposed the structures, r²SCAN+rVV10 converged them, and any other method is a single point on those. Energies have no zero-point terms. Each member has the fastest of its searched reactions, by transition-state theory at 250 °C and 10 Pa, so the sort can change along the series. A product can fall back until its by-product leaves, or until a further step uses it up, which is assumed to take a second. An H atom that splits off an arriving molecule on a metal is assumed not to return. The layer is one packing in a small periodic cell, on an ideal slab, and a missing molecule repeats in every cell. A real layer has a range of gaps, and boundaries and dirt, and can spread aside to make room. A co-reactant can also change it, as by hydrolysing a silane's remaining ligands. So these numbers don't say whether a real film grows. No barrier in a layer has been checked against a measurement. Forty cases on layers were searched again, from another seed and with twice the effort. In r²SCAN+rVV10, 76 bound states moved by 0.06 eV on average (5% of the binding), and three were lower by 0.2 to 0.9 eV. 126 reactions' tops moved by 0.15 eV (13% of their mean distance from the gas's level): 12 were lower by 0.2 to 1.3 eV, and 14 higher by 0.2 to 1.0. So the fastest rate at 250 °C moved over a hundredfold on 17 of 75 faces. Both searches share their potentials and their rules for sites, and can miss the same path. These are calculated steps on ideal slabs, and no forecast of whether or where a film grows, even where the methods agree. A rule that we built on such steps called 22 of 50 published cases of selective deposition rightly (44%), where always saying “no selectivity” gets 25."], "members": [{"member": "amorphous HfO₂ with 6.7 OH per nm²", "note": "[C₄H₁₀O₃P]H* + Hf(OtBu)₄ → [C₄H₁₀O₃P]Hf(OtBu)₃* + tBuOH, where the inhibitor's group is in square brackets. Somewhere on its path other bonds changed too, or an inhibitor was pushed up.", "r²SCAN+rVV10": 0.26, "rev-vdW-DF2": 0.66, "optB88-vdW": -0.04, "HSE06-D3(BJ)": 0.37, "ωB97M-V": 0.01}, {"member": "amorphous SiO₂ with 4.1 OH per nm²", "note": "[C₄H₉O₃P]H* + Hf(OtBu)₄ → [C₄H₉O₃P]Hf(OtBu)₃* + tBuOH, where the inhibitor's group is in square brackets. Its top is a constrained structure, and no saddle.", "r²SCAN+rVV10": -0.69, "rev-vdW-DF2": -0.23, "optB88-vdW": -1.06, "HSE06-D3(BJ)": -0.38, "ωB97M-V": -1.03}]}, {"quantity": "the whole precursor's adsorption energy on the layer with one molecule missing, in eV", "methods_and_checks": ["Plane-wave PAW DFT on slabs in the DFT code. Learned potentials proposed the structures, r²SCAN+rVV10 converged them, and any other method is a single point on those. Energies have no zero-point terms. Each member has the fastest of its searched reactions, by transition-state theory at 250 °C and 10 Pa, so the sort can change along the series. A product can fall back until its by-product leaves, or until a further step uses it up, which is assumed to take a second. An H atom that splits off an arriving molecule on a metal is assumed not to return. The layer is one packing in a small periodic cell, on an ideal slab, and a missing molecule repeats in every cell. A real layer has a range of gaps, and boundaries and dirt, and can spread aside to make room. A co-reactant can also change it, as by hydrolysing a silane's remaining ligands. So these numbers don't say whether a real film grows. No barrier in a layer has been checked against a measurement. Forty cases on layers were searched again, from another seed and with twice the effort. In r²SCAN+rVV10, 76 bound states moved by 0.06 eV on average (5% of the binding), and three were lower by 0.2 to 0.9 eV. 126 reactions' tops moved by 0.15 eV (13% of their mean distance from the gas's level): 12 were lower by 0.2 to 1.3 eV, and 14 higher by 0.2 to 1.0. So the fastest rate at 250 °C moved over a hundredfold on 17 of 75 faces. Both searches share their potentials and their rules for sites, and can miss the same path. These are calculated steps on ideal slabs, and no forecast of whether or where a film grows, even where the methods agree. A rule that we built on such steps called 22 of 50 published cases of selective deposition rightly (44%), where always saying “no selectivity” gets 25."], "members": [{"member": "amorphous HfO₂ with 6.7 OH per nm²", "r²SCAN+rVV10": -1.27, "rev-vdW-DF2": -1.07, "optB88-vdW": -1.69, "HSE06-D3(BJ)": -1.32, "ωB97M-V": -1.49}, {"member": "amorphous SiO₂ with 4.1 OH per nm²", "r²SCAN+rVV10": -1.21, "rev-vdW-DF2": -0.84, "optB88-vdW": -1.73, "HSE06-D3(BJ)": -1.07, "ωB97M-V": -1.55}]}, {"quantity": "the energy of the fastest reaction's top on the layer with one molecule missing, from the reactants, in eV", "methods_and_checks": ["Plane-wave PAW DFT on slabs in the DFT code. Learned potentials proposed the structures, r²SCAN+rVV10 converged them, and any other method is a single point on those. Energies have no zero-point terms. Each member has the fastest of its searched reactions, by transition-state theory at 250 °C and 10 Pa, so the sort can change along the series. A product can fall back until its by-product leaves, or until a further step uses it up, which is assumed to take a second. An H atom that splits off an arriving molecule on a metal is assumed not to return. The layer is one packing in a small periodic cell, on an ideal slab, and a missing molecule repeats in every cell. A real layer has a range of gaps, and boundaries and dirt, and can spread aside to make room. A co-reactant can also change it, as by hydrolysing a silane's remaining ligands. So these numbers don't say whether a real film grows. No barrier in a layer has been checked against a measurement. Forty cases on layers were searched again, from another seed and with twice the effort. In r²SCAN+rVV10, 76 bound states moved by 0.06 eV on average (5% of the binding), and three were lower by 0.2 to 0.9 eV. 126 reactions' tops moved by 0.15 eV (13% of their mean distance from the gas's level): 12 were lower by 0.2 to 1.3 eV, and 14 higher by 0.2 to 1.0. So the fastest rate at 250 °C moved over a hundredfold on 17 of 75 faces. Both searches share their potentials and their rules for sites, and can miss the same path. These are calculated steps on ideal slabs, and no forecast of whether or where a film grows, even where the methods agree. A rule that we built on such steps called 22 of 50 published cases of selective deposition rightly (44%), where always saying “no selectivity” gets 25."], "members": [{"member": "amorphous HfO₂ with 6.7 OH per nm²", "note": "[C₄H₉O₃P]H* + Hf(OtBu)₄ → [C₄H₉O₃P]Hf(OtBu)₃* + tBuOH, where the inhibitor's group is in square brackets. Somewhere on its path other bonds changed too, or an inhibitor was pushed up.", "r²SCAN+rVV10": -0.48, "rev-vdW-DF2": -0.18, "optB88-vdW": -0.85, "HSE06-D3(BJ)": -0.48, "ωB97M-V": -0.71}, {"member": "amorphous SiO₂ with 4.1 OH per nm²", "note": "[C₄H₉O₃P]H* + Hf(OtBu)₄ → [C₄H₉O₃P]Hf(OtBu)₃* + tBuOH, where the inhibitor's group is in square brackets. It's taken to have no barrier, which DFT didn't test."}]}]}